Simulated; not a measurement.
{"title": "Diffusion of Os through TiN, as an interstitial", "series": ["Guests in TiN, between the sites", "Os in conducting nitrides, between the sites"], "method": "Plane-wave PAW DFT in our DFT code, in a neutral periodic cell of the ideal crystal, of fixed size, at 0 K, with no zero-point energy or spin–orbit coupling. The learned potential PET-OMat-S 1.0 proposed starting structures, and gives none of the values. r²SCAN relaxed them with quicker settings: a 2×2×2 k-mesh, a smearing of 0.2 eV, coarser grids, larger cores for a host's late metals, and plane waves that fade out around 390 eV. r²SCAN's energies are single points at those structures, on a 6×6×6 mesh (interpolated from a coarser one) with that cutoff at 570 eV and a search for lower electronic and magnetic states, and are extrapolated from a smearing of 0.1 eV to none. PBEsol, RPBE and optB86b-vdW gave single points on the coarse mesh, with spin only where r²SCAN has moments and with those structures stretched to each one's own lattice, and take r²SCAN's correction for the mesh.", "search": "The potential found 5 forms and tried 27 paths between them. r²SCAN then made 8 relaxations, screened the saddles that could matter by single points, and made 2 climbing-image elastic bands, from bent starts. No saddle's vibrations were calculated. The search lets the guest push out a host atom that stays near, but adds no other defect to the ideal crystal. This is diffusion through the perfect lattice, while in a real film grain boundaries are often much faster.", "definitions": "The migration barrier is the highest saddle of the lowest path found on which the guest can travel without end, over the defect's lowest form. The highest saddle over the guest's own element is the solution energy plus the barrier. The guest comes from hexagonal close-packed Os. A relaxation volume is by how much the defect would swell a free crystal, and directions are on the conventional cell's three axes.", "known_errors": "Interstitials' barriers in compounds haven't been checked against measurements. In tests, a final mesh 1.6 times as dense moved 9 barriers by 0.01 eV on average (0.4% of their size, and 0.03 eV at most), and 21 vacancies' formation energies by 0.03 eV on average (1.4% of their size, and 0.13 eV at most). Cells of twice the size moved 14 barriers by 0.09 eV on average (3.0% of their size, and 0.39 eV at most), and 12 vacancies' formation energies by 0.07 eV on average (2.3% of their size, and 0.29 eV at most). VASP in our DFT code's place moved 7 barriers by 0.01 eV on average (0.3% of their size, and 0.02 eV at most), and 4 vacancies' formation energies by 0.01 eV on average (0.3% of their size, and 0.02 eV at most). The search can miss a lower path or form. Of 53 routes that a test searched again, twice as hard and with other potentials, 4 ended with a saddle or a resting form over 0.1 eV lower, and 2 with one that much higher, by up to 23% of the barrier. ", "host": {"name": "TiN", "structure": "rock salt", "space_group": "Fm-3m (225)", "r²SCAN lattice constants, Å": [4.232, 4.232, 4.232], "r²SCAN bulk modulus, GPa": 296, "supercell": "128 sites, at least 11.97 Å from their images", "formation energy, eV per atom": {"r²SCAN": -1.95, "PBEsol": -1.93, "RPBE": -1.52, "optB86b-vdW": -1.94}, "r²SCAN mean Bader charges, e": {"Ti": 1.83, "N": -1.83}, "r²SCAN chemical potentials, in eV from the pure elements'": {"Ti-rich (where N vacancies cost nothing)": {"Ti": -0.89, "N": -3.01}, "N-rich (where Ti vacancies cost nothing)": {"Ti": -3.1, "N": -0.8}}}, "values": {"migration barrier, eV": {"r²SCAN": 0.89, "PBEsol": 0.94, "RPBE": 0.9, "optB86b-vdW": 0.89}, "solution energy, eV": {"r²SCAN": 11.06, "PBEsol": 11.05, "RPBE": 10.27, "optB86b-vdW": 10.83}, "highest saddle over the guest's own element, eV": {"r²SCAN": 11.94, "PBEsol": 11.99, "RPBE": 11.16, "optB86b-vdW": 11.72}, "directions": "That barrier is for travel in all three dimensions.", "agreement": "r²SCAN, PBEsol, RPBE and optB86b-vdW put the migration barrier from 0.89 to 0.94 eV, a spread of 6% of r²SCAN's value."}, "rates": {"about": "Each is log₁₀ of a rate in s⁻¹, as ν exp(−E/kT) with that functional's energy. ν is 3.3 THz, the frequency in a sine-shaped well of the limiting hop's r²SCAN height, length and mass. That leaves out the entropy and the number of equivalent hops, which can add two or more decades, and an error of 0.1 eV is 0.75 decades at 400 °C.", "one interstitial's passages over the highest saddle": {"100 °C": {"r²SCAN": 0.6, "PBEsol": -0.1, "RPBE": 0.4, "optB86b-vdW": 0.6}, "400 °C": {"r²SCAN": 5.9, "PBEsol": 5.5, "RPBE": 5.8, "optB86b-vdW": 5.9}, "800 °C": {"r²SCAN": 8.4, "PBEsol": 8.1, "RPBE": 8.3, "optB86b-vdW": 8.4}}}, "the lowest form, in r²SCAN": {"form": "The guest lies off the sites, 1.09 Å from the nearest. Empty or shared site: Ti (1.1 Å from the guest). An atom of Ti (2.1 Å from the guest) lies off the sites, 1.91 Å from an atom of N.", "guest's nearest atoms' distances, Å": {"N": [1.95, 1.95, 1.95], "Ti": [2.13, 2.44, 2.44, 2.44]}, "guest's Bader charge, e": 0.2, "guest's Bader volume, Å³": 14.0, "guest's moment, μB": 0.0, "relaxation volume, Å³": 25.7, "atoms around the guest (x y z from it, Å)": "N -1.72 0.64 0.64; N 0.64 -1.72 0.64; N 0.64 0.64 -1.72; Ti 1.23 1.23 1.23; Ti -1.65 -1.65 0.70; Ti -1.65 0.70 -1.65; Ti 0.71 -1.65 -1.65; N -1.52 -1.52 -1.52; N 0.69 0.68 2.97; N 0.69 2.97 0.68; N 2.98 0.68 0.68; Ti -1.47 0.62 2.73; Ti -1.47 2.73 0.62; Ti 0.63 -1.47 2.73; Ti 0.63 2.73 -1.47; Ti 2.74 -1.47 0.62; Ti 2.74 0.62 -1.47; N -1.49 -1.49 2.76; N -1.49 2.76 -1.49; N 2.76 -1.49 -1.49"}, "the highest saddle, in r²SCAN": {"on a hop in which": "the guest moves 1.26 Å and an atom of Ti moves 1.2 Å", "guest's nearest atoms' distances, Å": {"N": [1.91, 1.91], "Ti": [2.03, 2.31]}, "guest's Bader charge, e": 0.0, "guest's Bader volume, Å³": 14.0, "guest's moment, μB": 0.0, "relaxation volume, Å³": 26.0, "atoms around the guest (x y z from it, Å)": "N -0.98 1.64 0.01; N 1.64 -0.98 0.01; Ti -1.44 -1.44 0.01; Ti 1.63 1.63 0.02; N -0.93 -0.93 -2.12; N -0.93 -0.93 2.14; Ti -0.82 1.32 -2.10; Ti 1.32 -0.82 -2.10; Ti -0.81 1.31 2.12; Ti 1.32 -0.82 2.12; N 1.36 1.36 -2.12; N 1.36 1.36 2.14; Ti -2.98 1.29 0.01; Ti 1.30 -2.98 0.01; N -3.21 -0.81 0.01; N -0.81 -3.21 0.01"}, "path": {"about": "Energies here are r²SCAN's with the quicker settings, over form A, which is the lowest with the final ones. These hops can be repeated without end, and each round advances the guest by 1.5 Å along [1 -1 0] on average.", "forms": {"A": {"energy, eV": 0.0, "form": "The guest lies off the sites, 1.09 Å from the nearest. Empty or shared site: Ti (1.1 Å from the guest). An atom of Ti (2.1 Å from the guest) lies off the sites, 1.91 Å from an atom of N."}}, "hops": [{"from": "A", "to": "A", "in which": "the guest moves 1.26 Å and an atom of Ti moves 1.2 Å", "top, eV": 0.85}, {"from": "A", "to": "A", "in which": "the guest moves 1.21 Å", "top, eV": 0.64}]}, "run_times": ["r²SCAN relaxation of the perfect supercell, in our DFT code (128 atoms): 56 s on 16 vCPUs (AMD EPYC).", "r²SCAN single points at the full cutoff, on the fine mesh with a search for lower electronic states, and on the coarse mesh, in our DFT code (128 atoms): 399 s on 32 vCPUs (AMD EPYC).", "single points in PBEsol, RPBE, optB86b-vdW, in our DFT code (128 atoms): 239 s on 8 vCPUs (Intel Xeon).", "relaxations of a reference crystal or molecule in each functional, in our DFT code, 8 runs (2 atoms): 7 to 26 s each on 8 vCPUs (AMD EPYC).", "a search for forms and paths with the learned potential PET-OMat-S 1.0, which only proposes structures (129 atoms): 525 s on 8 vCPUs (Intel Xeon).", "a stretch of the search for the lowest path, which is many r²SCAN relaxations and elastic bands, in our DFT code (129 atoms): 75 s on one H100.", "r²SCAN single points at the full cutoff, on the fine mesh with a search for lower electronic states, and on the coarse mesh, in our DFT code, 3 runs (129 atoms): 43 to 50 s each on one H100.", "single points in PBEsol, RPBE, optB86b-vdW, in our DFT code (129 atoms): 20 s on one H100."]}